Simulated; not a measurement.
{"material": "amorphous Al₅₉Mg₂₂Si₁₉ oxide", "family": "silicate, aluminate and oxynitride glasses", "design": {"Al": 59, "Mg": 22, "Sr": 0, "La": 0, "Y": 0, "Sc": 0, "Ta": 0, "Ti": 0, "nitrogen": 0}, "nominal_atomic_percent": {"Al": 23.74, "Mg": 8.85, "Si": 7.65, "O": 59.76}, "method": "One small cell of this glass, which a learned potential quenched from the melt. r²SCAN in the DFT code relaxed the atoms without spin, in a cell whose volume the potential had set, and HSE06 was run on the result. A gap lies between a cell's highest filled and lowest empty levels at Γ, so tail and defect states count. The formation energy is from the elements' crystals and O₂ and N₂ molecules, with no correction. The quench is many orders of magnitude faster than any real melt's, and the glass has no hydrogen or pores, so a deposited film may be denser or lighter. This composition may crystallise or unmix when it is really melted.", "check_against_measurements": "None of these values has been checked against measurements.", "atoms_in_the_cell": {"Al": 20, "Mg": 7, "O": 49, "Si": 6}, "shows_crystalline_order": false, "formation_energy_ev_per_atom": -3.034, "r2scan_gap_ev": 4.192, "hse06_gap_ev": 5.255, "relaxation": {"converged": true, "steps": 5, "energy_change_ev": -0.064, "largest_force_left_ev_per_angstrom": 0.043}, "structure_from_the_learned_potential": {"cubic_cell_side_angstrom": 9.988, "positions_angstrom": {"Al": [[6.47, 4.589, 4.059], [5.583, 3.306, 6.9], [6.164, 7.388, 3.775], [9.985, 3.213, 6.311], [8.852, 8.576, 1.85], [5.946, 2.391, 0.885], [5.234, 1.987, 4.225], [4.977, 5.196, 9.198], [5.911, 0.985, 8.534], [9.613, 8.743, 6.238], [1.237, 3.03, 1.197], [4.157, 7.606, 1.22], [6.387, 8.597, 6.679], [8.461, 8.495, 8.914], [9.851, 5.754, 0.186], [3.659, 8.986, 8.407], [4.261, 4.13, 2.064], [8.737, 3.542, 9.09], [8.435, 1.875, 3.008], [3.024, 1.48, 6.609]], "Mg": [[7.659, 5.773, 6.84], [3.938, 9.24, 4.181], [2.439, 3.197, 8.67], [3.311, 0.654, 1.061], [9.535, 4.352, 3.212], [0.903, 0.564, 8.811], [7.106, 6.334, 1.007]], "O": [[7.508, 7.66, 2.592], [5.95, 4.789, 7.748], [2.574, 0.196, 7.724], [1.64, 6.466, 4.203], [5.555, 8.359, 5.169], [9.805, 9.104, 7.927], [2.575, 3.822, 2.01], [5.362, 5.289, 2.877], [0.541, 4.027, 9.829], [9.955, 2.661, 2.359], [2.297, 0.056, 2.959], [7.91, 9.551, 6.042], [8.209, 4.937, 0.079], [3.956, 1.105, 5.087], [1.978, 1.78, 0.142], [5.3, 6.629, 0.22], [8.877, 4.09, 7.396], [8.742, 7.398, 0.332], [6.639, 1.76, 6.879], [9.197, 9.796, 0.577], [9.36, 1.833, 9.146], [7.489, 1.504, 1.512], [9.033, 1.944, 5.52], [7.064, 2.43, 9.356], [0.202, 4.493, 5.057], [7.325, 9.947, 9.098], [0.245, 5.753, 2.004], [9.595, 6.982, 5.929], [1.028, 6.566, 9.124], [6.925, 6.05, 4.889], [1.544, 2.527, 6.891], [3.242, 5.016, 8.791], [7.763, 3.605, 3.401], [5.02, 2.49, 2.547], [7.411, 7.569, 7.709], [6.887, 1.241, 4.26], [0.526, 8.169, 2.608], [5.132, 3.968, 0.5], [4.192, 2.469, 7.567], [9.295, 0.19, 3.126], [4.834, 8.173, 2.75], [5.229, 9.507, 7.699], [3.538, 8.896, 0.183], [5.517, 3.502, 5.14], [4.981, 1.174, 0.061], [2.738, 6.73, 1.779], [3.296, 7.41, 7.836], [1.772, 5.631, 6.743], [0.824, 9.345, 5.096]], "Si": [[7.653, 1.158, 5.715], [1.406, 6.732, 2.618], [8.203, 1.046, 0.034], [0.825, 9.624, 3.505], [0.798, 5.959, 5.516], [2.281, 6.232, 8.19]]}}, "structure_relaxed_by_dft": {"cubic_cell_side_angstrom": 9.988, "positions_angstrom": {"Al": [[6.482, 4.593, 4.063], [5.577, 3.316, 6.908], [6.151, 7.361, 3.766], [0.007, 3.225, 6.318], [8.849, 8.553, 1.827], [5.936, 2.393, 0.882], [5.24, 1.997, 4.24], [4.979, 5.191, 9.201], [5.893, 0.996, 8.542], [9.603, 8.73, 6.247], [1.252, 3.03, 1.198], [4.147, 7.619, 1.212], [6.376, 8.595, 6.689], [8.464, 8.502, 8.919], [9.866, 5.743, 0.171], [3.647, 8.991, 8.405], [4.269, 4.151, 2.08], [8.743, 3.538, 9.096], [8.446, 1.878, 2.983], [3.03, 1.491, 6.625]], "Mg": [[7.696, 5.782, 6.832], [3.938, 9.225, 4.193], [2.4, 3.217, 8.695], [3.302, 0.651, 1.066], [9.538, 4.355, 3.197], [0.891, 0.545, 8.858], [7.108, 6.334, 0.988]], "O": [[7.5, 7.647, 2.579], [5.964, 4.79, 7.758], [2.56, 0.206, 7.73], [1.629, 6.473, 4.192], [5.545, 8.327, 5.178], [9.81, 9.097, 7.931], [2.591, 3.822, 2.004], [5.37, 5.321, 2.903], [0.57, 4.024, 9.812], [9.964, 2.668, 2.357], [2.298, 0.029, 2.988], [7.9, 9.559, 6.058], [8.225, 4.925, 0.094], [3.972, 1.096, 5.102], [1.979, 1.771, 0.148], [5.286, 6.634, 0.215], [8.885, 4.098, 7.404], [8.749, 7.382, 0.321], [6.632, 1.766, 6.878], [9.185, 9.777, 0.546], [9.357, 1.835, 9.161], [7.49, 1.507, 1.501], [9.037, 1.95, 5.54], [7.056, 2.42, 9.36], [0.188, 4.503, 5.051], [7.313, 9.947, 9.084], [0.257, 5.735, 1.989], [9.599, 6.969, 5.942], [1.032, 6.557, 9.096], [6.958, 6.044, 4.894], [1.558, 2.555, 6.896], [3.245, 5.022, 8.781], [7.767, 3.6, 3.39], [5.027, 2.498, 2.563], [7.418, 7.572, 7.703], [6.892, 1.249, 4.271], [0.516, 8.168, 2.594], [5.141, 3.978, 0.515], [4.202, 2.467, 7.592], [9.299, 0.197, 3.116], [4.829, 8.182, 2.745], [5.216, 9.52, 7.696], [3.506, 8.898, 0.175], [5.522, 3.514, 5.146], [4.967, 1.17, 0.078], [2.728, 6.75, 1.771], [3.292, 7.423, 7.804], [1.783, 5.62, 6.725], [0.803, 9.332, 5.094]], "Si": [[7.654, 1.164, 5.725], [1.396, 6.726, 2.6], [8.188, 1.046, 0.018], [0.815, 9.608, 3.503], [0.801, 5.956, 5.505], [2.294, 6.23, 8.164]]}}, "run_times": ["a learned potential's quench at 7 K/ps in LAMMPS, 4 melts to a run, 4 runs (398 to 402 atoms): 2,803 to 4,567 s each on 4 vCPUs (AMD EPYC, Intel Xeon).", "a learned potential's quench of 6 small cells in LAMMPS (77 atoms): 204 s on 4 vCPUs (AMD EPYC).", "r²SCAN relaxation, 6 runs (77 to 82 atoms): 13 to 45 s each on 16 vCPUs (AMD EPYC, Intel Xeon).", "r²SCAN single point, 6 runs (77 to 82 atoms): 5 to 14 s each on 16 vCPUs (AMD EPYC, Intel Xeon).", "HSE06 single point, 6 runs (77 to 82 atoms): 15 to 45 s each on 16 vCPUs (AMD EPYC, Intel Xeon)."]}